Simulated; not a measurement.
{"material": "P6/mmm HfB₂(0001) on P-1 Mg₂V₂O₇(001)", "family": "metals on semiconductors and insulators", "design": {"substrate": "Mg2V2O7", "film": "HfB2", "fit": 1}, "method": "One abrupt interface between two stoichiometric slabs in vacuum, at 0 K, with the film strained to the substrate. Indices are on the axes of each space group's standard setting. Each crystal was relaxed beforehand in r²SCAN+rVV10 in VASP. The learned potential PET-MAD ranked its faces and endings, and with D3 chose the arrangement, and but for magnetic metals and some other magnets set the film's thinning and inner displacements and each slab's far face, which DFT holds as they are. r²SCAN+rVV10 in our DFT code (PAW, 480 eV, dipole correction) relaxed up to 6 Å on each side of the interface, and the same atoms of each slab alone, for up to three pairs of endings. The values are those of the pair with the highest work of separation less the cost of its two cuts, which is the potential's less what the bare slabs gain in DFT. Band edges are those of the unstrained bulk crystals in HSE06, plus any spin–orbit shift from r²SCAN in VASP, lined up by the atoms' potentials in each slab's middle, and followed to the interface along any field there.", "check_against_measurements": {"summary": "The barriers were compared with published measurements on 249 pairs, whatever face was measured and with a pair's two barriers related by its measured gap, and were 0.45 eV off for electrons and 0.53 for holes (root mean square), with the largest misses on wide gaps. Their differences between two substrates under one metal beat predicting none, though for electrons only narrowly without the gaps of over 5 eV, but those between two metals on one substrate didn't: they were 0.44 eV off against 0.38, though 70% of those measured at 0.2 eV or more had the right sign. The works were compared with those of 62 pairs, mostly from liquid drops on ceramics or glass and then raised by 28% (the median by which the solid metals' calculated surface energies exceed their liquids' measured surface tensions), and were 0.76 J/m² too high on average, most of all on nitrides, SiC and diamond, and their differences were worse than predicting none (1.04 against 0.54 J/m²). The dipole is unchecked. Where two metals' barriers were calculated to differ by 0.65 eV or more, the measured difference was typically a third of that, so a ranking of metals is the calculation's, and may not hold in real contacts. The 25 electron barriers that were calculated at 0.6 eV or less, with 1.5 eV or more for holes, were 0.5 eV too low on average. About a fifth of the library was added after this comparison: most of its magnets, ordered alloys and semimetals, every crystal of over 24 atoms, and those with Pr, Nd or a noble gas. Eleven electron barriers with those metals, seven of them Cr's, were then 0.77 eV off, or 0.43 without Cr on BN, which was 2.2 eV too low. Three more were stopped unfinished.", "properties": {"electron barrier": {"bar": "missed, with an error in a change of substrate of 0.63 eV, against a bar of 0.40 and 1.31 for predicting no change", "least_change_taken_as_resolved": "0.65 eV"}, "hole barrier": {"bar": "missed, with an error in a change of substrate of 0.80 eV, against a bar of 0.40 and 1.71 for predicting no change", "least_change_taken_as_resolved": "0.8 eV"}}, "failed": {"a barrier's change between two metals on one substrate": "an error of 0.44 eV, against a bar of 0.40 and 0.38 for predicting no change", "work of separation": "an error in a change of 1.04 J/m², against a bar of 0.45 and 0.54 for predicting no change"}}, "known_limit": "Against measurements of liquid metals on crystals with a gap, this method's works of separation did worse than predicting no change. They are those of ideal, clean faces, and can be many times the measured ones, above all on diamond, SiC and nitrides.", "warnings": ["Nothing tests how far the two crystals would react in time, or whether this interface could be grown. Other faces, endings or oxygen contents can give very different values."], "caution": "Some of these results are doubtful; see the notes after them.", "substrate": {"formula": "Mg2V2O7", "space_group": "P-1", "lattice_lengths_A": [4.923, 5.367, 10.513], "face": "(001)", "cells_in_the_ending": 1, "outer_planes_before_relaxing": "O₂, Mg at 0.4 Å, V at 0.9 Å, O₂ at 1.8 Å", "on_the_relaxed_bare_face": "each element's outermost atom lies at a depth of 0.0 Å for O, 0.6 Å for Mg and 1.0 Å for V", "hse06_gap_eV": 4.22, "r2scan_rvv10_gap_without_spin_orbit_coupling_eV": 3.02, "spin_orbit_coupling_included": false, "bare_ionisation_energy_eV": 8.21, "bare_electron_affinity_eV": 3.99}, "film": {"formula": "HfB2", "space_group": "P6/mmm", "lattice_lengths_A": [3.133, 3.133, 3.475], "face": "(0001)", "cells_in_the_ending": 1, "outer_planes_before_relaxing": "Hf, B₂ at 1.7 Å", "on_the_relaxed_bare_face": "each element's outermost atom lies at a depth of 0.0 Å for Hf and 1.7 Å for B", "note": "The lattice lengths are the unstrained crystal's, and the bare levels the strained film's.", "bare_work_function_eV": 4.83}, "fit": "9 cells of HfB₂(0001) on 3 of Mg₂V₂O₇(001), with [1-100] along [010], in 78.4 Å² and 240 atoms; the film is strained by +4.3% and −1.7% in the plane and −0.3% along its normal", "values": {"electron_barrier_eV": 0.34, "hole_barrier_eV": 3.88, "work_of_separation_J_per_m2": 3.24, "shortest_distance_across_A": 2.11, "interface_dipole_eV": 0.5}, "standard_errors": {"electron_barrier_eV": 0.2, "hole_barrier_eV": 0.2, "interface_dipole_eV": 0.2}, "definitions": {"electron_barrier_eV": "The substrate's conduction edge less the Fermi level.", "hole_barrier_eV": "The Fermi level less the substrate's valence edge.", "work_of_separation_J_per_m2": "The energy to part the interface into two relaxed slabs, with the film still strained.", "shortest_distance_across_A": "The shortest distance between an atom of the substrate and one of the film.", "interface_dipole_eV": "How far joining raises the film's levels against the substrate's, from where a common vacuum level puts them.", "standard_errors": "Rough allowances for tied endings, a field in a slab, charge in r²SCAN's bands or a semimetal's gap on the k-mesh. They aren't statistical, and leave out the method's own error."}, "search": ["the learned potential PET-MAD, with D3's dispersion, relaxed 32 placings of 2 pairs of endings, and has a work of separation of 3.58 J/m² for this one", "Mg₂V₂O₇ ends, before relaxing and in one cell of its face, in O₂, Mg at 0.4 Å, V at 0.9 Å, O₂ at 1.8 Å", "HfB₂ ends, before relaxing and in one cell of its face, in Hf, B₂ at 1.7 Å"], "other_endings": [], "bonding": "shortest distance across 2.11 Å (Hf–O, the film's atom first); contacts within 1.17 times their covalent radii and 0.7 Å of both atoms' shortest: Hf–O 23.0 per nm² at 2.11–2.61 Å, Hf–V 2.6 per nm² at 2.57–2.73 Å", "structure": {"cell_A": [[-0.784, 5.309, 0.0], [-14.769, 0.0, 0.0], [0.0, 0.0, 46.08]], "symbols": "O O Mg V O O O V Mg O O O O Mg V O O O V Mg O O O O Mg V O O O V Mg O O O O Mg V O O O V Mg O O O O Mg V O O O V Mg O O O O Mg V O O O V Mg O O O O Mg V O O O V Mg O O O O Mg V O O O V Mg O O O O Mg V O O O V Mg O O O O Mg V O O O V Mg O O O O Mg V O O O V Mg O O O O Mg V O O O V Mg O O B B Hf B B Hf B B Hf B B Hf B B Hf B B Hf B B Hf B B Hf B B Hf B B Hf B B Hf B B Hf B B Hf B B Hf B B Hf B B Hf B B Hf B B Hf B B Hf B B Hf B B Hf B B Hf B B Hf B B Hf B B Hf B B Hf B B Hf B B Hf B B Hf B B Hf B B Hf B B Hf B B Hf B B Hf B B Hf B B Hf", "substrate_atoms": 132, "positions_from_the_learned_potential_A": [[-7.21, 3.11, 6.75], [-8.87, 0.85, 7.01], [-5.82, 4.48, 7.32], [-8.3, 2.27, 7.7], [-9.57, 3.26, 8.29], [-6.97, 5.15, 8.69], [-7.61, 2.03, 9.37], [-6.64, 0.67, 10.02], [-9.11, 3.04, 10.51], [-5.25, 1.28, 10.8], [-8.37, 4.9, 10.95], [-5.66, 3.85, 11.78], [-7.93, 2.14, 12.04], [-9.0, 0.38, 12.25], [-6.58, 2.86, 12.81], [-5.53, 1.56, 13.5], [-7.08, 3.76, 14.08], [-9.46, 5.25, 14.25], [-9.76, 1.02, 15.06], [-8.28, 4.24, 15.57], [-8.97, 2.35, 15.73], [-6.27, 0.57, 15.99], [-9.61, 5.25, 16.83], [-6.9, 3.48, 17.08], [-7.59, 1.58, 17.25], [-6.12, 4.8, 17.76], [-6.41, 0.57, 18.56], [-8.8, 2.06, 18.73], [-10.35, 4.26, 19.31], [-9.3, 2.97, 20.0], [-6.09, 0.13, 20.57], [-8.01, 3.73, 20.97], [-5.32, 1.93, 20.96], [-7.53, 0.87, 21.75], [-5.73, 4.57, 22.39], [-6.68, 2.64, 22.29], [-8.95, 4.79, 22.55], [-8.16, 3.35, 23.54], [-8.15, 0.3, 24.18], [-6.25, 3.61, 25.82], [-7.96, 4.43, 25.27], [-4.77, 3.43, 24.58], [-6.4, 0.81, 26.25], [-8.87, 2.78, 26.0], [-2.29, 3.11, 6.75], [-3.95, 0.85, 7.01], [-0.89, 4.48, 7.32], [-3.37, 2.27, 7.7], [-4.64, 3.26, 8.29], [-2.04, 5.15, 8.69], [-2.68, 2.03, 9.37], [-1.72, 0.67, 10.02], [-4.19, 3.04, 10.51], [-0.33, 1.28, 10.8], [-3.45, 4.9, 10.95], [-0.74, 3.85, 11.78], [-3.01, 2.14, 12.04], [-4.08, 0.38, 12.25], [-1.66, 2.86, 12.81], [-0.61, 1.56, 13.5], [-2.16, 3.76, 14.08], [-4.54, 5.25, 14.25], [-4.84, 1.02, 15.06], [-3.36, 4.24, 15.57], [-4.05, 2.35, 15.73], [-1.34, 0.57, 15.99], [-4.69, 5.25, 16.83], [-1.98, 3.48, 17.08], [-2.67, 1.58, 17.25], [-1.19, 4.8, 17.76], [-1.49, 0.57, 18.56], [-3.87, 2.06, 18.73], [-5.42, 4.26, 19.31], [-4.37, 2.97, 20.0], [-1.17, 0.13, 20.57], [-3.06, 3.7, 20.85], [-0.34, 1.92, 21.03], [-2.69, 1.02, 21.91], [-0.69, 4.52, 21.87], [-1.8, 2.8, 22.08], [-3.95, 0.55, 22.96], [-3.85, 5.14, 24.3], [-4.96, 1.86, 23.54], [-1.63, 3.14, 24.05], [-2.09, 4.54, 25.06], [-14.73, 2.34, 24.81], [-1.49, 0.89, 26.22], [-3.5, 3.27, 26.17], [-12.13, 3.11, 6.75], [-13.8, 0.85, 7.01], [-10.74, 4.48, 7.32], [-13.22, 2.27, 7.7], [-14.49, 3.26, 8.29], [-11.89, 5.15, 8.69], [-12.53, 2.03, 9.37], [-11.57, 0.67, 10.02], [-14.03, 3.04, 10.51], [-10.18, 1.28, 10.8], [-13.29, 4.9, 10.95], [-10.58, 3.85, 11.78], [-12.86, 2.14, 12.04], [-13.93, 0.38, 12.25], [-11.5, 2.86, 12.81], [-10.45, 1.56, 13.5], [-12.0, 3.76, 14.08], [-14.38, 5.25, 14.25], [-14.68, 1.02, 15.06], [-13.21, 4.24, 15.57], [-13.9, 2.35, 15.73], [-11.19, 0.57, 15.99], [-14.53, 5.25, 16.83], [-11.83, 3.48, 17.08], [-12.52, 1.58, 17.25], [-11.04, 4.8, 17.76], [-11.34, 0.57, 18.56], [-13.72, 2.06, 18.73], [-15.27, 4.26, 19.31], [-14.22, 2.97, 20.0], [-11.01, 0.13, 20.57], [-12.86, 3.68, 20.83], [-10.31, 2.0, 21.01], [-12.46, 0.87, 22.32], [-10.58, 4.59, 22.12], [-11.77, 2.8, 22.29], [-14.33, 5.07, 23.0], [-13.48, 3.68, 23.77], [-14.62, 0.43, 24.24], [-11.11, 2.75, 24.21], [-12.06, 3.88, 25.18], [-9.35, 1.86, 24.34], [-10.95, 5.24, 25.86], [-13.49, 4.99, 26.24], [-14.71, 2.11, 39.33], [-1.44, 0.9, 39.33], [-14.47, 0.33, 37.75], [-14.72, 2.1, 36.01], [-1.43, 0.91, 36.01], [-14.47, 0.33, 34.3], [-14.72, 2.1, 32.56], [-1.43, 0.91, 32.56], [-14.47, 0.32, 30.85], [-14.74, 2.07, 29.11], [-1.43, 0.92, 29.16], [-14.46, 0.28, 27.35], [-1.93, 4.47, 39.33], [-3.43, 3.26, 39.33], [-1.69, 2.69, 37.75], [-1.94, 4.46, 36.01], [-3.42, 3.27, 36.01], [-1.69, 2.69, 34.3], [-1.94, 4.46, 32.56], [-3.42, 3.27, 32.56], [-1.69, 2.69, 30.85], [-1.94, 4.47, 29.11], [-3.41, 3.28, 29.16], [-1.73, 2.66, 27.43], [-5.13, 3.88, 39.33], [-6.62, 2.67, 39.33], [-4.88, 2.1, 37.75], [-5.14, 3.87, 36.01], [-6.62, 2.68, 36.01], [-4.88, 2.1, 34.3], [-5.14, 3.87, 32.56], [-6.62, 2.68, 32.56], [-4.88, 2.1, 30.86], [-5.1, 3.87, 29.15], [-6.61, 2.66, 29.15], [-4.95, 2.12, 27.39], [-3.14, 1.52, 39.33], [-4.63, 0.31, 39.33], [-3.68, 5.05, 37.75], [-3.15, 1.51, 36.01], [-4.63, 0.32, 36.01], [-3.68, 5.05, 34.3], [-3.15, 1.51, 32.56], [-4.63, 0.32, 32.56], [-3.67, 5.06, 30.85], [-3.15, 1.54, 29.11], [-4.61, 0.35, 29.15], [-3.62, 5.05, 27.51], [-8.32, 3.29, 39.33], [-9.82, 2.08, 39.33], [-8.08, 1.51, 37.75], [-8.33, 3.28, 36.01], [-9.81, 2.09, 36.01], [-8.08, 1.51, 34.3], [-8.33, 3.28, 32.56], [-9.81, 2.09, 32.56], [-8.09, 1.51, 30.85], [-8.33, 3.28, 29.13], [-9.83, 2.09, 29.09], [-8.03, 1.5, 27.47], [-6.33, 0.93, 39.33], [-8.61, 5.03, 39.33], [-6.87, 4.46, 37.75], [-6.34, 0.92, 36.01], [-8.61, 5.04, 36.01], [-6.87, 4.46, 34.3], [-6.34, 0.92, 32.56], [-8.61, 5.04, 32.56], [-6.87, 4.46, 30.86], [-6.34, 0.94, 29.21], [-8.61, 5.04, 29.15], [-6.81, 4.52, 27.61], [-11.52, 2.7, 39.33], [-13.01, 1.49, 39.33], [-11.27, 0.92, 37.75], [-11.53, 2.69, 36.01], [-13.01, 1.5, 36.01], [-11.27, 0.92, 34.3], [-11.53, 2.69, 32.56], [-13.01, 1.5, 32.56], [-11.27, 0.92, 30.83], [-11.53, 2.68, 29.11], [-13.03, 1.46, 29.11], [-11.34, 0.85, 27.41], [-9.53, 0.34, 39.33], [-11.81, 4.44, 39.33], [-10.07, 3.87, 37.75], [-9.54, 0.33, 36.01], [-11.8, 4.45, 36.01], [-10.07, 3.87, 34.3], [-9.54, 0.33, 32.56], [-11.8, 4.45, 32.56], [-10.08, 3.87, 30.83], [-9.54, 0.34, 29.1], [-11.81, 4.45, 29.1], [-10.03, 3.89, 27.4], [-13.51, 5.06, 39.33], [-15.0, 3.85, 39.33], [-13.26, 3.28, 37.75], [-13.52, 5.05, 36.01], [-15.0, 3.86, 36.01], [-13.26, 3.28, 34.3], [-13.52, 5.05, 32.56], [-15.0, 3.86, 32.56], [-13.27, 3.27, 30.84], [-13.53, 5.04, 29.16], [-15.01, 3.86, 29.11], [-13.29, 3.26, 27.5]], "relaxed_positions_A": [[-7.21, 3.11, 6.75], [-8.87, 0.85, 7.01], [-5.82, 4.48, 7.32], [-8.3, 2.27, 7.7], [-9.57, 3.26, 8.29], [-6.97, 5.15, 8.69], [-7.61, 2.03, 9.37], [-6.64, 0.67, 10.02], [-9.11, 3.04, 10.51], [-5.25, 1.28, 10.8], [-8.37, 4.9, 10.95], [-5.66, 3.85, 11.78], [-7.93, 2.14, 12.04], [-9.0, 0.38, 12.25], [-6.58, 2.86, 12.81], [-5.53, 1.56, 13.5], [-7.08, 3.76, 14.08], [-9.46, 5.25, 14.25], [-9.76, 1.02, 15.06], [-8.28, 4.24, 15.57], [-8.97, 2.35, 15.73], [-6.27, 0.57, 15.99], [-9.61, 5.25, 16.83], [-6.9, 3.48, 17.08], [-7.59, 1.58, 17.25], [-6.12, 4.8, 17.76], [-6.41, 0.57, 18.56], [-8.8, 2.06, 18.73], [-10.35, 4.26, 19.31], [-9.3, 2.97, 20.0], [-6.09, 0.13, 20.57], [-8.01, 3.74, 20.98], [-5.33, 1.94, 20.96], [-7.53, 0.89, 21.74], [-5.73, 4.6, 22.31], [-6.67, 2.66, 22.29], [-8.96, 4.82, 22.54], [-8.13, 3.41, 23.54], [-8.14, 0.36, 24.17], [-6.19, 3.71, 25.75], [-7.88, 4.54, 25.25], [-4.7, 3.42, 24.58], [-6.37, 0.86, 26.25], [-8.76, 2.9, 26.02], [-2.29, 3.11, 6.75], [-3.95, 0.85, 7.01], [-0.89, 4.48, 7.32], [-3.37, 2.27, 7.7], [-4.64, 3.26, 8.29], [-2.04, 5.15, 8.69], [-2.68, 2.03, 9.37], [-1.72, 0.67, 10.02], [-4.19, 3.04, 10.51], [-0.33, 1.28, 10.8], [-3.45, 4.9, 10.95], [-0.74, 3.85, 11.78], [-3.01, 2.14, 12.04], [-4.08, 0.38, 12.25], [-1.66, 2.86, 12.81], [-0.61, 1.56, 13.5], [-2.16, 3.76, 14.08], [-4.54, 5.25, 14.25], [-4.84, 1.02, 15.06], [-3.36, 4.24, 15.57], [-4.05, 2.35, 15.73], [-1.34, 0.57, 15.99], [-4.69, 5.25, 16.83], [-1.98, 3.48, 17.08], [-2.67, 1.58, 17.25], [-1.19, 4.8, 17.76], [-1.49, 0.57, 18.56], [-3.87, 2.06, 18.73], [-5.42, 4.26, 19.31], [-4.37, 2.97, 20.0], [-1.17, 0.13, 20.57], [-3.06, 3.7, 20.84], [-0.34, 1.92, 21.03], [-2.69, 1.03, 21.85], [-0.7, 4.51, 21.85], [-1.79, 2.81, 22.08], [-3.93, 0.56, 22.92], [-3.82, 5.14, 24.24], [-4.93, 1.86, 23.53], [-1.59, 3.13, 24.04], [-2.05, 4.55, 25.03], [-14.68, 2.33, 24.74], [-1.5, 0.83, 26.22], [-3.48, 3.26, 26.18], [-12.13, 3.11, 6.75], [-13.8, 0.85, 7.01], [-10.74, 4.48, 7.32], [-13.22, 2.27, 7.7], [-14.49, 3.26, 8.29], [-11.89, 5.15, 8.69], [-12.53, 2.03, 9.37], [-11.57, 0.67, 10.02], [-14.03, 3.04, 10.51], [-10.18, 1.28, 10.8], [-13.29, 4.9, 10.95], [-10.58, 3.85, 11.78], [-12.86, 2.14, 12.04], [-13.93, 0.38, 12.25], [-11.5, 2.86, 12.81], [-10.45, 1.56, 13.5], [-12.0, 3.76, 14.08], [-14.38, 5.25, 14.25], [-14.68, 1.02, 15.06], [-13.21, 4.24, 15.57], [-13.9, 2.35, 15.73], [-11.19, 0.57, 15.99], [-14.53, 5.25, 16.83], [-11.83, 3.48, 17.08], [-12.52, 1.58, 17.25], [-11.04, 4.8, 17.76], [-11.34, 0.57, 18.56], [-13.72, 2.06, 18.73], [-15.27, 4.26, 19.31], [-14.22, 2.97, 20.0], [-11.01, 0.13, 20.57], [-12.87, 3.68, 20.83], [-10.31, 2.0, 21.02], [-12.46, 0.89, 22.31], [-10.59, 4.58, 22.12], [-11.77, 2.82, 22.32], [-14.33, 5.07, 22.96], [-13.45, 3.68, 23.73], [-14.61, 0.39, 24.24], [-11.08, 2.75, 24.26], [-12.08, 3.91, 25.16], [-9.28, 1.95, 24.37], [-10.92, 5.2, 25.88], [-13.46, 4.99, 26.22], [-14.73, 2.08, 39.38], [-1.46, 0.87, 39.38], [-14.49, 0.3, 37.8], [-14.74, 2.07, 36.06], [-1.46, 0.88, 36.06], [-14.49, 0.3, 34.34], [-14.74, 2.07, 32.61], [-1.46, 0.88, 32.61], [-14.49, 0.3, 30.89], [-14.76, 2.04, 29.12], [-1.45, 0.89, 29.18], [-14.46, 0.26, 27.36], [-1.96, 4.44, 39.38], [-3.45, 3.23, 39.38], [-1.71, 2.66, 37.8], [-1.96, 4.43, 36.06], [-3.44, 3.24, 36.06], [-1.71, 2.66, 34.34], [-1.96, 4.43, 32.61], [-3.45, 3.24, 32.61], [-1.71, 2.66, 30.89], [-1.96, 4.45, 29.13], [-3.42, 3.26, 29.19], [-1.76, 2.6, 27.42], [-5.15, 3.85, 39.38], [-6.64, 2.64, 39.38], [-4.91, 2.07, 37.8], [-5.16, 3.84, 36.06], [-6.64, 2.65, 36.06], [-4.91, 2.07, 34.34], [-5.16, 3.84, 32.61], [-6.64, 2.65, 32.61], [-4.9, 2.07, 30.91], [-5.13, 3.84, 29.16], [-6.64, 2.62, 29.17], [-4.98, 2.1, 27.4], [-3.16, 1.49, 39.38], [-4.65, 0.28, 39.38], [-3.7, 5.02, 37.8], [-3.17, 1.48, 36.06], [-4.65, 0.29, 36.06], [-3.7, 5.02, 34.34], [-3.17, 1.48, 32.61], [-4.65, 0.29, 32.61], [-3.7, 5.02, 30.88], [-3.18, 1.51, 29.14], [-4.65, 0.31, 29.16], [-3.66, 5.01, 27.52], [-8.34, 3.26, 39.38], [-9.84, 2.05, 39.38], [-8.1, 1.48, 37.8], [-8.35, 3.25, 36.06], [-9.83, 2.06, 36.06], [-8.1, 1.48, 34.34], [-8.35, 3.25, 32.61], [-9.84, 2.06, 32.61], [-8.11, 1.47, 30.9], [-8.36, 3.24, 29.17], [-9.83, 2.06, 29.12], [-8.07, 1.48, 27.49], [-6.36, 0.9, 39.38], [-8.63, 5.0, 39.38], [-6.9, 4.43, 37.8], [-6.36, 0.89, 36.06], [-8.63, 5.01, 36.06], [-6.9, 4.43, 34.34], [-6.36, 0.89, 32.61], [-8.63, 5.01, 32.61], [-6.89, 4.43, 30.91], [-6.37, 0.89, 29.23], [-8.63, 5.01, 29.19], [-6.84, 4.47, 27.6], [-11.54, 2.67, 39.38], [-13.03, 1.46, 39.38], [-11.3, 0.89, 37.8], [-11.55, 2.66, 36.06], [-13.03, 1.47, 36.06], [-11.3, 0.89, 34.34], [-11.55, 2.66, 32.61], [-13.03, 1.47, 32.61], [-11.3, 0.89, 30.88], [-11.55, 2.65, 29.15], [-13.04, 1.44, 29.13], [-11.35, 0.82, 27.42], [-9.55, 0.31, 39.38], [-11.83, 4.41, 39.38], [-10.09, 3.84, 37.8], [-9.56, 0.3, 36.06], [-11.82, 4.42, 36.06], [-10.09, 3.84, 34.34], [-9.56, 0.3, 32.61], [-11.83, 4.42, 32.61], [-10.09, 3.83, 30.89], [-9.56, 0.31, 29.15], [-11.82, 4.42, 29.13], [-10.04, 3.86, 27.44], [-13.53, 5.03, 39.38], [-15.02, 3.82, 39.38], [-13.28, 3.25, 37.8], [-13.54, 5.02, 36.06], [-15.02, 3.83, 36.06], [-13.29, 3.25, 34.34], [-13.54, 5.02, 32.61], [-15.02, 3.83, 32.61], [-13.29, 3.24, 30.88], [-13.54, 5.01, 29.2], [-15.02, 3.83, 29.13], [-13.29, 3.24, 27.51]], "largest_force_eV_per_A": 0.066}, "notes_on_the_results": {"warnings": ["The Fermi level has reached r²SCAN's own conduction band, whose carriers hold it back, so the barriers are less sure. The edges are read just behind the relaxed atoms.", "The joined cell has rearranged, moving an atom of Mg in Mg₂V₂O₇ by 2.4 Å, and another search could end elsewhere."]}, "run_times": ["structure search with the learned potential PET-MAD and D3 (240 atoms): 1,086 s on 16 vCPUs (AMD EPYC).", "r²SCAN+rVV10 potentials and edges of a bulk crystal in our DFT code (22 atoms): 8 s on 16 vCPUs (AMD EPYC).", "HSE06 band edges of a bulk crystal in our DFT code (22 atoms): 21 s on 16 vCPUs (Intel Xeon).", "r²SCAN+rVV10 relaxation of a slab in our DFT code, 3 runs (108 to 240 atoms): 109 to 1,208 s each on 16 vCPUs (AMD EPYC).", "r²SCAN+rVV10 single point of a slab in our DFT code, 3 runs (108 to 240 atoms): 52 to 513 s each on 16 vCPUs (AMD EPYC)."]}